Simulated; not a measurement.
{"material": "P2₁2₁2₁ KAs(001) on F-43m GaSb(110)", "family": "junctions of semiconductors and insulators", "design": {"substrate": "GaSb", "film": "KAs", "fit": 1}, "method": "One abrupt interface between two stoichiometric slabs in vacuum, at 0 K, with the film strained to the substrate. Indices are on the axes of each space group's standard setting. Each crystal was relaxed beforehand in r²SCAN+rVV10 in VASP. The learned potential PET-MAD ranked its faces and endings, and with D3 chose the arrangement, and but for magnetic metals and some other magnets set the film's thinning and inner displacements and each slab's far face, which DFT holds as they are. r²SCAN+rVV10 in our DFT code (PAW, 480 eV, dipole correction) relaxed up to 6 Å on each side of the interface, and the same atoms of each slab alone, for up to three pairs of endings. The values are those of the pair with the highest work of separation less the cost of its two cuts, which is the potential's less what the bare slabs gain in DFT. Band edges are those of the unstrained bulk crystals in HSE06, plus any spin–orbit shift from r²SCAN in VASP, lined up by the atoms' potentials in each slab's middle, and followed to the interface along any field there.", "check_against_measurements": {"summary": "The valence offsets were compared with published measurements on 103 pairs, whatever face was measured, and the conduction offsets on 40, many of them derived from measured gaps. They were 0.91 and 0.93 eV off (root mean square). Half of the valence offsets were within 0.38 eV, but 19 missed by over 1 eV, and the worst by 3.9 eV. Sorted afterwards, those with a face that is said to be made neutral by a partly filled plane, or with a warning of a field, did no better than predicting no change, and those with a gap of over 6 eV were about 1.2 eV off. The work and the dipole are unchecked. About a fifth of the library was added after this comparison: most of its magnets, ordered alloys and semimetals, every crystal of over 24 atoms, and those with Pr, Nd or a noble gas.", "properties": {"valence offset": {"bar": "missed, with a mean error in a change of 0.92 eV, against a bar of 0.35 and 1.76 for predicting no change", "least_change_taken_as_resolved": "0.95 eV"}, "conduction offset": {"bar": "missed, with a mean error in a change of 0.70 eV, against a bar of 0.35 and 1.42 for predicting no change", "least_change_taken_as_resolved": "0.95 eV"}}}, "known_limit": "Our DFT code often warns that a k-mesh, which is shifted off Γ, lacks the crystal's symmetry. For 107 bulk crystals with that warning, the HSE06 gaps were within 0.1 eV of VASP's. Its effect on the slabs is untested.", "warnings": ["Nothing tests how far the two crystals would react in time, or whether this interface could be grown. Other faces, endings or oxygen contents can give very different values."], "caution": "Some of these results are doubtful; see the notes after them.", "substrate": {"formula": "GaSb", "space_group": "F-43m", "lattice_lengths_A": [6.11, 6.11, 6.11], "face": "(110)", "cells_in_the_ending": 1, "outer_planes_before_relaxing": "GaSb, GaSb at 2.2 Å", "on_the_relaxed_bare_face": "each element's outermost atom lies at a depth of 0.0 Å for Sb and 0.8 Å for Ga", "hse06_gap_eV": 0.61, "r2scan_rvv10_gap_without_spin_orbit_coupling_eV": 0.49, "spin_orbit_coupling_included": true, "bare_ionisation_energy_eV": 4.57, "bare_electron_affinity_eV": 3.95}, "film": {"formula": "KAs", "space_group": "P2_12_12_1", "lattice_lengths_A": [6.401, 6.633, 11.551], "face": "(001)", "cells_in_the_ending": 1, "outer_planes_before_relaxing": "K, As at 1.2 Å, K at 1.5 Å, As at 2.1 Å", "on_the_relaxed_bare_face": "each element's outermost atom lies at a depth of 0.0 Å for K and 1.1 Å for As", "note": "The lattice lengths are the unstrained crystal's, and the bare levels the strained film's.", "hse06_gap_eV": 1.35, "r2scan_rvv10_gap_without_spin_orbit_coupling_eV": 1.0, "spin_orbit_coupling_included": true, "bare_ionisation_energy_eV": 2.01, "bare_electron_affinity_eV": 0.66}, "fit": "2 cells of KAs(001) on 3 of GaSb(110), with [100] along [001], in 79.2 Å² and 130 atoms; the film is strained by −2.3% and −4.6% in the plane and +2.9% along its normal", "values": {"valence_offset_eV": 0.46, "conduction_offset_eV": 1.19, "work_of_separation_J_per_m2": 0.37, "shortest_distance_across_A": 3.39, "interface_dipole_eV": -2.1, "alignment": "staggered (type II), with the lower conduction edge in GaSb and the higher valence edge in KAs"}, "standard_errors": {"valence_offset_eV": 0.2, "conduction_offset_eV": 0.2, "interface_dipole_eV": 0.2}, "definitions": {"valence_offset_eV": "The film's valence edge less the substrate's.", "conduction_offset_eV": "The film's conduction edge less the substrate's.", "work_of_separation_J_per_m2": "The energy to part the interface into two relaxed slabs, with the film still strained.", "shortest_distance_across_A": "The shortest distance between an atom of the substrate and one of the film.", "interface_dipole_eV": "How far joining raises the film's levels against the substrate's, from where a common vacuum level puts them.", "standard_errors": "Rough allowances for tied endings, a field in a slab, charge in r²SCAN's bands or a semimetal's gap on the k-mesh. They aren't statistical, and leave out the method's own error."}, "search": ["the learned potential PET-MAD, with D3's dispersion, relaxed 32 placings, and has a work of separation of 0.48 J/m² for this one", "GaSb ends, before relaxing and in one cell of its face, in GaSb, GaSb at 2.2 Å", "KAs ends, before relaxing and in one cell of its face, in K, As at 1.2 Å, K at 1.5 Å, As at 2.1 Å", "KAs is chiral, and the search may have laid it in either hand"], "other_endings": [], "bonding": "shortest distance across 3.39 Å (K–Sb, the film's atom first); contacts within 1.17 times their covalent radii and 0.7 Å of both atoms' shortest: K–Sb 7.6 per nm² at 3.39–3.94 Å", "structure": {"cell_A": [[0.0, 6.11, 0.0], [-12.961, 0.0, 0.0], [0.0, 0.0, 60.48]], "symbols": "Ga Sb Ga Sb Ga Sb Ga Sb Ga Sb Ga Sb Ga Sb Ga Sb Ga Sb Ga Sb Ga Sb Ga Sb Ga Sb Ga Sb Ga Sb Ga Sb Ga Sb Ga Sb Ga Sb Ga Sb Ga Sb Ga Sb Ga Sb Ga Sb Ga Sb Ga Sb Ga Sb Ga Sb Ga Sb Ga Sb Ga Sb Ga Sb Ga Sb K As K As As K As K K As K As As K As K K As K As As K As K K As K As As K As K K As K As As K As K K As K As As K As K K As K As As K As K K As K As As K As K", "substrate_atoms": 66, "positions_from_the_learned_potential_A": [[-4.33, 0.46, 7.47], [-6.49, 1.74, 6.69], [-6.48, 3.03, 9.02], [-4.32, 4.57, 9.15], [-8.64, 0.01, 11.3], [-6.48, 1.55, 11.26], [-6.48, 3.05, 13.44], [-8.64, 4.58, 13.44], [-8.64, 0.0, 15.6], [-6.48, 1.53, 15.6], [-6.48, 3.05, 17.76], [-8.64, 4.58, 17.76], [-8.64, 0.0, 19.92], [-6.48, 1.53, 19.92], [-6.48, 3.05, 22.08], [-8.64, 4.58, 22.08], [-8.64, 6.1, 24.24], [-6.5, 1.54, 24.26], [-6.49, 3.02, 26.46], [-8.65, 4.58, 26.46], [-8.65, 0.42, 28.2], [-6.4, 1.66, 28.78], [-0.01, 0.46, 7.47], [-2.17, 1.74, 6.69], [-2.16, 3.03, 9.02], [-12.96, 4.57, 9.15], [-4.32, 0.01, 11.3], [-2.16, 1.55, 11.26], [-2.16, 3.05, 13.44], [-4.32, 4.58, 13.44], [-4.32, 0.0, 15.6], [-2.16, 1.53, 15.6], [-2.16, 3.05, 17.76], [-4.32, 4.58, 17.76], [-4.32, 0.0, 19.92], [-2.16, 1.53, 19.92], [-2.16, 3.05, 22.08], [-4.32, 4.58, 22.08], [-4.33, 0.03, 24.2], [-2.15, 1.52, 24.23], [-2.16, 2.98, 26.43], [-4.32, 4.52, 26.31], [-4.29, 0.33, 28.03], [-2.2, 1.67, 28.78], [-8.65, 0.46, 7.47], [-10.81, 1.74, 6.69], [-10.8, 3.03, 9.02], [-8.64, 4.57, 9.15], [-12.96, 0.01, 11.3], [-10.8, 1.55, 11.26], [-10.8, 3.05, 13.44], [0.0, 4.58, 13.44], [0.0, 0.0, 15.6], [-10.8, 1.53, 15.6], [-10.8, 3.05, 17.76], [0.0, 4.58, 17.76], [0.0, 0.0, 19.92], [-10.8, 1.53, 19.92], [-10.8, 3.05, 22.08], [0.0, 4.58, 22.08], [-12.95, 0.01, 24.22], [-10.79, 1.54, 24.28], [-10.81, 3.03, 26.48], [-0.01, 4.56, 26.38], [-0.03, 0.42, 28.07], [-10.86, 1.71, 28.84], [-4.41, 5.56, 53.79], [-4.77, 2.56, 52.68], [-1.18, 1.17, 52.4], [-6.53, 4.12, 51.86], [-4.07, 1.03, 50.9], [-2.95, 4.07, 50.36], [-5.85, 5.66, 50.05], [-6.04, 2.61, 48.86], [-2.75, 0.51, 47.99], [-2.57, 3.55, 46.78], [-6.2, 5.19, 46.44], [-0.83, 2.12, 45.83], [-3.29, 5.16, 45.03], [-4.42, 2.13, 44.42], [-1.56, 0.51, 44.08], [-1.4, 3.57, 42.87], [-4.65, 5.64, 42.04], [-4.81, 2.61, 40.83], [-1.18, 0.97, 40.49], [-6.54, 4.03, 39.87], [-4.09, 0.99, 39.09], [-2.97, 4.02, 38.47], [-5.82, 5.65, 38.13], [-5.98, 2.59, 36.92], [-3.14, 0.61, 35.88], [-2.84, 3.68, 34.83], [-6.21, 5.0, 34.25], [-0.98, 2.23, 34.15], [-3.27, 5.21, 32.94], [-4.46, 2.11, 31.98], [-1.52, 0.71, 32.37], [-0.83, 3.94, 31.02], [-10.89, 5.56, 53.79], [-11.25, 2.56, 52.68], [-7.66, 1.17, 52.4], [-0.05, 4.12, 51.86], [-10.55, 1.03, 50.9], [-9.43, 4.07, 50.36], [-12.33, 5.66, 50.05], [-12.52, 2.61, 48.86], [-9.23, 0.51, 47.99], [-9.05, 3.55, 46.78], [-12.68, 5.19, 46.44], [-7.31, 2.12, 45.83], [-9.77, 5.16, 45.03], [-10.9, 2.13, 44.42], [-8.04, 0.51, 44.08], [-7.88, 3.57, 42.87], [-11.13, 5.64, 42.04], [-11.29, 2.61, 40.83], [-7.66, 0.97, 40.49], [-0.06, 4.03, 39.87], [-10.57, 0.99, 39.09], [-9.45, 4.02, 38.47], [-12.3, 5.65, 38.13], [-12.46, 2.59, 36.92], [-9.19, 0.4, 36.08], [-9.08, 3.43, 34.94], [-12.87, 5.24, 34.71], [-7.37, 1.97, 33.89], [-9.96, 5.0, 33.26], [-11.1, 1.89, 32.57], [-8.29, 0.39, 32.26], [-8.28, 3.59, 30.85]], "relaxed_positions_A": [[-4.33, 0.46, 7.47], [-6.49, 1.74, 6.69], [-6.48, 3.03, 9.02], [-4.32, 4.57, 9.15], [-8.64, 0.01, 11.3], [-6.48, 1.55, 11.26], [-6.48, 3.05, 13.44], [-8.64, 4.58, 13.44], [-8.64, 0.0, 15.6], [-6.48, 1.53, 15.6], [-6.48, 3.05, 17.76], [-8.64, 4.58, 17.76], [-8.64, 0.0, 19.92], [-6.48, 1.53, 19.92], [-6.48, 3.05, 22.08], [-8.64, 4.58, 22.08], [-8.64, 6.1, 24.26], [-6.49, 1.55, 24.27], [-6.48, 3.02, 26.48], [-8.64, 4.6, 26.48], [-8.65, 0.42, 28.3], [-6.39, 1.67, 28.79], [-0.01, 0.46, 7.47], [-2.17, 1.74, 6.69], [-2.16, 3.03, 9.02], [-12.96, 4.57, 9.15], [-4.32, 0.01, 11.3], [-2.16, 1.55, 11.26], [-2.16, 3.05, 13.44], [-4.32, 4.58, 13.44], [-4.32, 0.0, 15.6], [-2.16, 1.53, 15.6], [-2.16, 3.05, 17.76], [-4.32, 4.58, 17.76], [-4.32, 0.0, 19.92], [-2.16, 1.53, 19.92], [-2.16, 3.05, 22.08], [-4.32, 4.58, 22.08], [-4.33, 0.02, 24.22], [-2.15, 1.53, 24.24], [-2.15, 2.96, 26.46], [-4.3, 4.52, 26.34], [-4.28, 0.32, 28.08], [-2.19, 1.7, 28.83], [-8.65, 0.46, 7.47], [-10.81, 1.74, 6.69], [-10.8, 3.03, 9.02], [-8.64, 4.57, 9.15], [-12.96, 0.01, 11.3], [-10.8, 1.55, 11.26], [-10.8, 3.05, 13.44], [0.0, 4.58, 13.44], [0.0, 0.0, 15.6], [-10.8, 1.53, 15.6], [-10.8, 3.05, 17.76], [0.0, 4.58, 17.76], [0.0, 0.0, 19.92], [-10.8, 1.53, 19.92], [-10.8, 3.05, 22.08], [0.0, 4.58, 22.08], [-12.95, 0.01, 24.23], [-10.79, 1.55, 24.29], [-10.8, 3.04, 26.5], [-0.01, 4.57, 26.4], [-0.03, 0.45, 28.1], [-10.85, 1.75, 28.85], [-4.42, 5.58, 53.72], [-4.78, 2.57, 52.61], [-1.19, 1.18, 52.33], [-6.55, 4.14, 51.79], [-4.09, 1.04, 50.83], [-2.96, 4.08, 50.29], [-5.86, 5.67, 49.98], [-6.06, 2.62, 48.79], [-2.77, 0.52, 47.92], [-2.58, 3.56, 46.71], [-6.22, 5.21, 46.36], [-0.84, 2.14, 45.76], [-3.3, 5.18, 44.96], [-4.43, 2.15, 44.35], [-1.57, 0.52, 44.01], [-1.41, 3.58, 42.79], [-4.66, 5.65, 41.97], [-4.82, 2.62, 40.76], [-1.2, 0.98, 40.42], [-6.56, 4.04, 39.8], [-4.11, 1.0, 39.01], [-2.98, 4.04, 38.4], [-5.84, 5.66, 38.06], [-5.99, 2.6, 36.85], [-3.12, 0.61, 35.86], [-2.86, 3.69, 34.72], [-6.21, 5.03, 34.28], [-0.99, 2.27, 34.03], [-3.31, 5.25, 32.84], [-4.49, 2.16, 32.0], [-1.54, 0.72, 32.25], [-0.75, 3.95, 31.06], [-10.9, 5.58, 53.72], [-11.26, 2.57, 52.61], [-7.67, 1.18, 52.33], [-0.07, 4.14, 51.79], [-10.57, 1.04, 50.83], [-9.44, 4.08, 50.29], [-12.34, 5.67, 49.98], [-12.54, 2.62, 48.79], [-9.25, 0.52, 47.92], [-9.06, 3.56, 46.71], [-12.7, 5.21, 46.36], [-7.32, 2.14, 45.76], [-9.78, 5.18, 44.96], [-10.91, 2.15, 44.35], [-8.05, 0.52, 44.01], [-7.89, 3.58, 42.79], [-11.14, 5.65, 41.97], [-11.3, 2.62, 40.76], [-7.68, 0.98, 40.42], [-0.08, 4.04, 39.8], [-10.59, 1.0, 39.01], [-9.46, 4.04, 38.4], [-12.32, 5.66, 38.06], [-12.47, 2.6, 36.85], [-9.17, 0.41, 36.06], [-9.11, 3.42, 34.85], [-12.87, 5.28, 34.69], [-7.39, 2.0, 33.78], [-9.99, 5.02, 33.18], [-11.08, 1.87, 32.57], [-8.24, 0.34, 32.18], [-8.28, 3.55, 30.87]], "largest_force_eV_per_A": 0.049}, "notes_on_the_results": {"warnings": ["In r²SCAN's narrower gaps the two crystals' bands overlap, so charge that passes between them may make the offsets too small."]}, "run_times": ["structure search with the learned potential PET-MAD and D3 (130 atoms): 236 s on 16 vCPUs (AMD EPYC).", "r²SCAN+rVV10 potentials and edges of a bulk crystal in our DFT code, 2 runs (2 to 16 atoms): 4 to 16 s each on 16 vCPUs (AMD EPYC, Intel Xeon).", "HSE06 band edges of a bulk crystal in our DFT code, 2 runs (2 to 16 atoms): 8 to 13 s each on 16 vCPUs (AMD EPYC).", "r²SCAN+rVV10 relaxation of a slab in our DFT code, 3 runs (64 to 130 atoms): 68 to 1,781 s each on 16 vCPUs (Intel Xeon).", "r²SCAN+rVV10 single point of a slab in our DFT code, 3 runs (64 to 130 atoms): 90 to 473 s each on 16 vCPUs (Intel Xeon)."]}